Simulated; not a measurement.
{"formula": "FrICl6", "space_group": "R-3m", "property": "orbital make-up of the electronic states", "method": {"name": "r²SCAN+rVV10, with Löwdin's projections of the states", "program": "our DFT code", "known_error": "In our tests on 61 crystals, our DFT code and VASP agreed within 0.05 eV on a centre and 1 point on a share nine times in ten, but another choice of orbitals often changes a share by 10 to 60% of itself, and typically moves a centre by 0.1 eV, or by 0.3 for an early metal's d and 0.7 for a metal's p."}, "notes": ["Our DFT code projects the states on free atoms' orbitals, made orthogonal by Löwdin's method, and our own script averages over energy, so counts and shares are approximate.", "A shell's centre is the mean energy of the middle 80% of its filled states, over all its element's atoms, and its marks are the means around their 10% and 90% points. Its count includes its share of the bonds, so a formally empty shell has one too.", "Energies are from the valence-band top, and states are counted down to −17 eV. A shell may have gaps between its marks, so its centre is a mean and needn't be a level. Weight in a distant band can pull a mark far out, and the centre too.", "The shares of the highest filled and the lowest empty state are means over any states that are degenerate with them. Those within 0.3 eV can differ, since a flatter band nearby can outweigh that state.", "The rest of the states lies in shells that aren't named, such as most elements' outer s, or in no orbital, as between the atoms. Most metals' empty p shells aren't projected on, so their neighbours' counts and shares take in part of that weight.", "These states are calculated without spin–orbit coupling, which would split I 5p.", "The remaining notes are on the crystal's structure and ground state.", "Nearly all the compounds of Fr from which the hull is built are copies of like elements' compounds, so a missing competing phase is likelier than usual.", "The gap of a halide in r²SCAN+rVV10 is typically 25 to 35% too narrow, by our tests.", "With spin–orbit coupling a gap in r²SCAN+rVV10 is usually too narrow, so it needn't be nearer the real one than the gap without."], "structure": {"cell": {"a": 9.896, "c": 8.994}, "sites": [["Fr", "3a", 0, 0, 0], ["I", "3b", 0, 0, 0.5], ["Cl", "18h", 0.1177, 0.8823, 0.663]], "relaxed_in": "r²SCAN+rVV10", "starting_structure": "a guess, made by putting other elements into another crystal's structure, with its cell estimated from like compounds, by learned potentials and a fit to DFT's volumes"}, "values": {"filled_shells": {"I 5p": {"electrons_per_atom": 3.3, "centre_eV": null, "lower_mark_eV": null, "upper_mark_eV": -5.0}, "Cl 3p": {"electrons_per_atom": 5.4, "centre_eV": -1.5, "lower_mark_eV": -4.1, "upper_mark_eV": -0.6}}, "shares_within_0.3_eV_of_the_valence_band_top_percent": {"Cl 3p": 88, "the rest": 12}, "shares_within_0.3_eV_of_the_conduction_band_bottom_percent": {"Cl 3p": 49, "I 5p": 43, "the rest": 7}, "shares_of_the_highest_filled_state_percent": {"Cl 3p": 87, "the rest": 13}, "shares_of_the_lowest_empty_state_percent": {"Cl 3p": 49, "I 5p": 44, "the rest": 7}}, "ground_state": {"method": "r²SCAN+rVV10", "program": "our DFT code", "energy_above_hull_meV_per_atom": 13, "magnetic_order": "none"}, "notes_on_the_results": {"notes": ["Part of I 5p lies far down, among the s bands, which pull its lower mark down to −14.4 eV, and can pull its centre too, which comes out at −6.47 eV, so neither is given as a value."]}, "run_times": {"this_property": ["Our DFT code, r²SCAN+rVV10 single point with density of states (8 atoms, 4×4×4 k-mesh, 9×9×9 k-mesh for the density of states): 12 s on 16 vCPUs (Intel Xeon)."]}}